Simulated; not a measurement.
{"formula": "SrBe2Si2O7", "space_group": "Pmn2_1", "property": "Bader charges", "method": {"name": "r²SCAN, with Bader's analysis of the density", "program": "our DFT code", "known_error": "In our tests on over 100 crystals, our DFT code's and VASP's mean charges of an element differed by 0.01 e in the median, and by about 0.3 e at most, in perchlorates, where our DFT code's match a calculation with all the electrons."}, "notes": ["A Bader charge is not an oxidation state: in a salt it's usually smaller, and in an alloy it also counts how the atoms share the space.", "Our own script averages the atoms' charges, and gives any maximum of the density on a bond between two like atoms of a non-metal or metalloid to those atoms.", "The remaining notes are on the crystal's structure and ground state.", "The gap in r²SCAN is typically 20 to 30% too narrow, by our tests."], "values": {"mean_charges_e": {"Sr": 1.72, "Be": 1.76, "Si": 3.32, "O": -1.7}, "mean_basin_volumes_Å3": {"Sr": 17.9, "Be": 1.4, "Si": 2.7, "O": 14.5}}, "structure": {"cell": {"a": 11.512, "b": 4.827, "c": 4.6}, "sites": [["Sr", "2a", 0, 0.1864, 0], ["Be", "4b", 0.2497, 0.8314, 0.0086], ["Si", "4b", 0.1273, 0.6718, 0.4956], ["O", "2a", 0, 0.788, 0.6118], ["O", "4b", 0.1309, 0.7257, 0.1503], ["O", "4b", 0.1345, 0.3469, 0.5725], ["O", "4b", 0.2272, 0.8589, 0.6537]], "relaxed_in": "r²SCAN", "starting_structure": "a guess, made by putting other elements into another crystal's structure, and relaxing or resizing it with learned potentials"}, "ground_state": {"method": "r²SCAN", "program": "our DFT code", "energy_above_hull_meV_per_atom": 0, "magnetic_order": "none"}, "run_times": {"this_property": ["Our DFT code, r²SCAN single point with Bader charges (24 atoms, 168 k-points): 23 s on 16 vCPUs (Intel Xeon)."]}}